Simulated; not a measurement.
{"material": "R-3m Sb(0001) on P2₁/c La₂SiO₅(100)", "family": "metals on semiconductors and insulators", "design": {"substrate": "La2SiO5", "film": "Sb", "fit": 1}, "method": "One abrupt interface between two stoichiometric slabs in vacuum, at 0 K, with the film strained to the substrate. Indices are on the axes of each space group's standard setting. Each crystal was relaxed beforehand in r²SCAN+rVV10 in VASP. The learned potential PET-MAD ranked its faces and endings, and with D3 chose the arrangement, and but for magnetic metals and some other magnets set the film's thinning and inner displacements and each slab's far face, which DFT holds as they are. r²SCAN+rVV10 in our DFT code (PAW, 480 eV, dipole correction) relaxed up to 6 Å on each side of the interface, and the same atoms of each slab alone, for up to three pairs of endings. The values are those of the pair with the highest work of separation less the cost of its two cuts, which is the potential's less what the bare slabs gain in DFT. Band edges are those of the unstrained bulk crystals in HSE06, plus any spin–orbit shift from r²SCAN in VASP, lined up by the atoms' potentials in each slab's middle, and followed to the interface along any field there.", "check_against_measurements": {"summary": "The barriers were compared with published measurements on 249 pairs, whatever face was measured and with a pair's two barriers related by its measured gap, and were 0.45 eV off for electrons and 0.53 for holes (root mean square), with the largest misses on wide gaps. Their differences between two substrates under one metal beat predicting none, though for electrons only narrowly without the gaps of over 5 eV, but those between two metals on one substrate didn't: they were 0.44 eV off against 0.38, though 70% of those measured at 0.2 eV or more had the right sign. The works were compared with those of 62 pairs, mostly from liquid drops on ceramics or glass and then raised by 28% (the median by which the solid metals' calculated surface energies exceed their liquids' measured surface tensions), and were 0.76 J/m² too high on average, most of all on nitrides, SiC and diamond, and their differences were worse than predicting none (1.04 against 0.54 J/m²). The dipole is unchecked. Where two metals' barriers were calculated to differ by 0.65 eV or more, the measured difference was typically a third of that, so a ranking of metals is the calculation's, and may not hold in real contacts. The 25 electron barriers that were calculated at 0.6 eV or less, with 1.5 eV or more for holes, were 0.5 eV too low on average. About a fifth of the library was added after this comparison: most of its magnets, ordered alloys and semimetals, every crystal of over 24 atoms, and those with Pr, Nd or a noble gas. Eleven electron barriers with those metals, seven of them Cr's, were then 0.77 eV off, or 0.43 without Cr on BN, which was 2.2 eV too low. Three more were stopped unfinished.", "properties": {"electron barrier": {"bar": "missed, with an error in a change of substrate of 0.63 eV, against a bar of 0.40 and 1.31 for predicting no change", "least_change_taken_as_resolved": "0.65 eV"}, "hole barrier": {"bar": "missed, with an error in a change of substrate of 0.80 eV, against a bar of 0.40 and 1.71 for predicting no change", "least_change_taken_as_resolved": "0.8 eV"}}, "failed": {"a barrier's change between two metals on one substrate": "an error of 0.44 eV, against a bar of 0.40 and 0.38 for predicting no change", "work of separation": "an error in a change of 1.04 J/m², against a bar of 0.45 and 0.54 for predicting no change"}}, "known_limit": "Against measurements of liquid metals on crystals with a gap, this method's works of separation did worse than predicting no change. They are those of ideal, clean faces, and can be many times the measured ones, above all on diamond, SiC and nitrides.", "warnings": ["Only those faces of La₂SiO₅ that have small cells were tried, so it may have one of lower energy.", "Nothing tests how far the two crystals would react in time, or whether this interface could be grown. Other faces, endings or oxygen contents can give very different values."], "caution": "Some of these results are doubtful; see the notes after them.", "substrate": {"formula": "La2SiO5", "space_group": "P2_1/c", "lattice_lengths_A": [9.279, 7.502, 7.012], "face": "(100)", "cells_in_the_ending": 1, "outer_planes_before_relaxing": "La₂O₂, O₂ at 0.4 Å, Si₂O₂ at 1.0 Å, O₄ at 2.6 Å", "on_the_relaxed_bare_face": "each element's outermost atom lies at a depth of 0.0 Å for O, 0.1 Å for La and 0.6 Å for Si", "hse06_gap_eV": 6.24, "r2scan_rvv10_gap_without_spin_orbit_coupling_eV": 5.07, "spin_orbit_coupling_included": true, "bare_ionisation_energy_eV": 6.04, "bare_electron_affinity_eV": -0.2}, "film": {"formula": "Sb", "space_group": "R-3m", "lattice_lengths_A": [4.33, 4.33, 11.337], "face": "(0001)", "cells_in_the_ending": 1, "outer_planes_before_relaxing": "Sb, Sb at 1.5 Å", "note": "The lattice lengths are the unstrained crystal's, and the bare levels the strained film's.", "bare_work_function_eV": 4.19}, "fit": "10 cells of Sb(0001) on 3 of La₂SiO₅(100), with [10-10] along [010], in 157.8 Å² and 368 atoms; the film is strained by +0.0% and −2.8% in the plane and +1.8% along its normal", "values": {"electron_barrier_eV": 3.66, "hole_barrier_eV": 2.58, "work_of_separation_J_per_m2": 0.38, "shortest_distance_across_A": 2.99, "interface_dipole_eV": 0.72}, "standard_errors": {"electron_barrier_eV": 0.06, "hole_barrier_eV": 0.06, "interface_dipole_eV": 0.06}, "definitions": {"electron_barrier_eV": "The substrate's conduction edge less the Fermi level.", "hole_barrier_eV": "The Fermi level less the substrate's valence edge.", "work_of_separation_J_per_m2": "The energy to part the interface into two relaxed slabs, with the film still strained.", "shortest_distance_across_A": "The shortest distance between an atom of the substrate and one of the film.", "interface_dipole_eV": "How far joining raises the film's levels against the substrate's, from where a common vacuum level puts them.", "standard_errors": "Rough allowances for tied endings, a field in a slab, charge in r²SCAN's bands or a semimetal's gap on the k-mesh. They aren't statistical, and leave out the method's own error."}, "search": ["the learned potential PET-MAD, with D3's dispersion, relaxed 32 placings, and has a work of separation of 0.45 J/m² for this one", "La₂SiO₅ ends, before relaxing and in one cell of its face, in La₂O₂, O₂ at 0.4 Å, Si₂O₂ at 1.0 Å, O₄ at 2.6 Å", "Sb ends, before relaxing and in one cell of its face, in Sb, Sb at 1.5 Å"], "other_endings": [], "bonding": "shortest distance across 2.99 Å (Sb–O, the film's atom first); contacts within 1.17 times their covalent radii and 0.7 Å of both atoms' shortest: Sb–La 3.8 per nm² at 3.44–3.95 Å", "structure": {"cell_A": [[0.0, 7.502, 0.0], [-21.035, 0.0, 0.0], [0.0, 0.0, 53.76]], "symbols": "O O La La O O Si Si O O O O O O La La La La O O O O O O Si Si O O La La O O O O La La O O Si Si O O O O O O La La La La O O O O O O Si Si O O La La O O O O La La O O Si Si O O O O O O La La La La O O O O O O Si Si O O La La O O O O La La O O Si Si O O O O O O La La La La O O O O O O Si Si O O La La O O O O La La O O Si Si O O O O O O La La La La O O O O O O Si Si O O La La O O O O La La O O Si Si O O O O O O La La La La O O O O O O Si Si O O La La O O O O La La O O Si Si O O O O O O La La La La O O O O O O Si Si O O La La O O O O La La O O Si Si O O O O O O La La La La O O O O O O Si Si O O La La O O O O La La O O Si Si O O O O O O La La La La O O O O O O Si Si O O La La O O Sb Sb Sb Sb Sb Sb Sb Sb Sb Sb Sb Sb Sb Sb Sb Sb Sb Sb Sb Sb Sb Sb Sb Sb Sb Sb Sb Sb Sb Sb Sb Sb Sb Sb Sb Sb Sb Sb Sb Sb Sb Sb Sb Sb Sb Sb Sb Sb Sb Sb Sb Sb Sb Sb Sb Sb Sb Sb Sb Sb Sb Sb Sb Sb Sb Sb Sb Sb Sb Sb Sb Sb Sb Sb Sb Sb Sb Sb Sb Sb", "substrate_atoms": 288, "positions_from_the_learned_potential_A": [[-10.84, 2.06, 6.72], [-7.33, 1.68, 6.73], [-10.95, 4.42, 6.7], [-7.44, 6.83, 6.7], [-8.64, 4.18, 6.68], [-12.15, 7.06, 6.68], [-11.03, 0.57, 7.31], [-7.52, 3.17, 7.31], [-13.21, 4.18, 7.35], [-9.71, 7.07, 7.35], [-11.27, 0.82, 8.95], [-7.77, 2.93, 8.96], [-10.89, 4.63, 8.95], [-7.39, 6.61, 8.95], [-13.23, 4.69, 9.83], [-9.73, 6.56, 9.83], [-10.0, 2.74, 10.08], [-13.5, 1.01, 10.08], [-12.27, 2.82, 10.96], [-8.76, 0.93, 10.96], [-12.0, 6.49, 11.03], [-8.5, 4.76, 11.03], [-9.9, 3.22, 12.54], [-13.41, 0.53, 12.54], [-12.2, 6.92, 12.59], [-8.69, 4.34, 12.59], [-7.42, 3.47, 13.17], [-10.93, 0.28, 13.17], [-12.1, 2.6, 13.39], [-8.6, 1.15, 13.39], [-12.43, 5.65, 13.55], [-8.93, 5.61, 13.55], [-13.74, 1.86, 15.18], [-10.23, 1.89, 15.18], [-7.06, 4.91, 15.34], [-10.57, 6.35, 15.34], [-11.74, 4.03, 15.56], [-8.23, 7.22, 15.56], [-13.98, 0.58, 16.13], [-10.47, 3.17, 16.13], [-9.26, 4.28, 16.19], [-12.76, 6.97, 16.19], [-7.16, 0.99, 17.71], [-10.67, 2.76, 17.71], [-13.91, 4.7, 17.77], [-10.4, 6.55, 17.77], [-9.16, 4.69, 18.66], [-12.67, 6.57, 18.66], [-12.96, 2.82, 18.86], [-9.46, 0.94, 18.86], [-8.22, 2.8, 19.75], [-11.72, 0.95, 19.75], [-7.95, 6.51, 19.81], [-11.46, 4.74, 19.81], [-12.87, 3.22, 21.34], [-9.36, 0.53, 21.34], [-8.15, 6.92, 21.39], [-11.65, 4.34, 21.39], [-10.39, 3.47, 21.97], [-13.89, 0.28, 21.97], [-8.05, 2.6, 22.18], [-11.56, 1.15, 22.18], [-8.38, 5.65, 22.34], [-11.89, 5.61, 22.34], [-9.69, 1.86, 23.97], [-13.19, 1.89, 23.97], [-10.02, 4.91, 24.13], [-13.53, 6.35, 24.13], [-7.69, 4.03, 24.35], [-11.19, 7.22, 24.35], [-9.93, 0.58, 24.93], [-13.43, 3.17, 24.93], [-12.22, 4.28, 24.98], [-8.71, 6.97, 24.98], [-10.12, 1.01, 26.49], [-13.62, 2.74, 26.49], [-9.86, 4.67, 26.53], [-13.36, 6.56, 26.53], [-12.13, 4.75, 27.46], [-8.63, 6.5, 27.44], [-8.9, 2.8, 27.71], [-12.41, 0.94, 27.69], [-11.22, 2.84, 28.55], [-7.72, 0.89, 28.53], [-10.85, 6.65, 28.55], [-7.37, 4.62, 28.59], [-8.92, 3.32, 30.18], [-12.42, 0.41, 30.14], [-11.11, 6.9, 30.19], [-7.59, 4.32, 30.23], [-13.48, 3.31, 30.79], [-9.97, 0.39, 30.8], [-11.18, 3.07, 30.86], [-7.66, 0.62, 30.84], [-11.32, 5.42, 30.78], [-7.76, 5.77, 30.9], [-3.82, 2.06, 6.72], [-0.32, 1.68, 6.73], [-3.93, 4.42, 6.7], [-0.43, 6.83, 6.7], [-1.63, 4.18, 6.68], [-5.14, 7.06, 6.68], [-4.02, 0.57, 7.31], [-0.51, 3.17, 7.31], [-6.2, 4.18, 7.35], [-2.7, 7.07, 7.35], [-4.26, 0.82, 8.95], [-0.76, 2.93, 8.96], [-3.88, 4.63, 8.95], [-0.37, 6.61, 8.95], [-6.22, 4.69, 9.83], [-2.71, 6.56, 9.83], [-2.99, 2.74, 10.08], [-6.49, 1.01, 10.08], [-5.26, 2.82, 10.96], [-1.75, 0.93, 10.96], [-4.99, 6.49, 11.03], [-1.49, 4.76, 11.03], [-2.89, 3.22, 12.54], [-6.4, 0.53, 12.54], [-5.18, 6.92, 12.59], [-1.68, 4.34, 12.59], [-0.41, 3.47, 13.17], [-3.92, 0.28, 13.17], [-5.09, 2.6, 13.39], [-1.58, 1.15, 13.39], [-5.42, 5.65, 13.55], [-1.92, 5.61, 13.55], [-6.73, 1.86, 15.18], [-3.22, 1.89, 15.18], [-0.05, 4.91, 15.34], [-3.55, 6.35, 15.34], [-4.72, 4.03, 15.56], [-1.22, 7.22, 15.56], [-6.96, 0.58, 16.13], [-3.46, 3.17, 16.13], [-2.25, 4.28, 16.19], [-5.75, 6.97, 16.19], [-0.15, 0.99, 17.71], [-3.66, 2.76, 17.71], [-6.9, 4.7, 17.77], [-3.39, 6.55, 17.77], [-2.15, 4.69, 18.66], [-5.66, 6.57, 18.66], [-5.95, 2.82, 18.86], [-2.44, 0.94, 18.86], [-1.2, 2.8, 19.75], [-4.71, 0.95, 19.75], [-0.94, 6.51, 19.81], [-4.44, 4.74, 19.81], [-5.85, 3.22, 21.34], [-2.35, 0.53, 21.34], [-1.13, 6.92, 21.39], [-4.64, 4.34, 21.39], [-3.38, 3.47, 21.97], [-6.88, 0.28, 21.97], [-1.04, 2.6, 22.18], [-4.55, 1.15, 22.18], [-1.37, 5.65, 22.34], [-4.88, 5.61, 22.34], [-2.68, 1.86, 23.97], [-6.18, 1.89, 23.97], [-3.01, 4.91, 24.13], [-6.52, 6.35, 24.13], [-0.67, 4.03, 24.35], [-4.18, 7.22, 24.35], [-2.91, 0.58, 24.93], [-6.42, 3.17, 24.93], [-5.21, 4.28, 24.98], [-1.7, 6.97, 24.98], [-3.11, 1.01, 26.49], [-6.62, 2.75, 26.49], [-2.85, 4.68, 26.53], [-6.35, 6.56, 26.53], [-5.12, 4.74, 27.45], [-1.61, 6.5, 27.45], [-1.89, 2.8, 27.69], [-5.4, 0.94, 27.69], [-4.22, 2.84, 28.54], [-0.7, 0.9, 28.52], [-3.87, 6.62, 28.53], [-0.34, 4.6, 28.54], [-1.91, 3.36, 30.15], [-5.4, 0.39, 30.15], [-4.08, 6.9, 30.17], [-0.57, 4.33, 30.18], [-6.45, 3.29, 30.79], [-2.93, 0.41, 30.72], [-4.15, 3.08, 30.84], [-0.64, 0.67, 30.83], [-4.24, 5.43, 30.81], [-0.72, 5.81, 30.81], [-17.85, 2.06, 6.72], [-14.34, 1.68, 6.73], [-17.96, 4.42, 6.7], [-14.45, 6.83, 6.7], [-15.65, 4.18, 6.68], [-19.16, 7.06, 6.68], [-18.04, 0.57, 7.31], [-14.53, 3.17, 7.31], [-20.22, 4.18, 7.35], [-16.72, 7.07, 7.35], [-18.28, 0.82, 8.95], [-14.78, 2.93, 8.96], [-17.9, 4.63, 8.95], [-14.4, 6.61, 8.95], [-20.24, 4.69, 9.83], [-16.74, 6.56, 9.83], [-17.01, 2.74, 10.08], [-20.52, 1.01, 10.08], [-19.28, 2.82, 10.96], [-15.77, 0.93, 10.96], [-19.01, 6.49, 11.03], [-15.51, 4.76, 11.03], [-16.92, 3.22, 12.54], [-20.42, 0.53, 12.54], [-19.21, 6.92, 12.59], [-15.7, 4.34, 12.59], [-14.44, 3.47, 13.17], [-17.94, 0.28, 13.17], [-19.11, 2.6, 13.39], [-15.61, 1.15, 13.39], [-19.45, 5.65, 13.55], [-15.94, 5.61, 13.55], [-20.75, 1.86, 15.18], [-17.24, 1.89, 15.18], [-14.07, 4.91, 15.34], [-17.58, 6.35, 15.34], [-18.75, 4.03, 15.56], [-15.24, 7.22, 15.56], [-20.99, 0.58, 16.13], [-17.48, 3.17, 16.13], [-16.27, 4.28, 16.19], [-19.77, 6.97, 16.19], [-14.17, 0.99, 17.71], [-17.68, 2.76, 17.71], [-20.92, 4.7, 17.77], [-17.41, 6.55, 17.77], [-16.17, 4.69, 18.66], [-19.68, 6.57, 18.66], [-19.97, 2.82, 18.86], [-16.47, 0.94, 18.86], [-15.23, 2.8, 19.75], [-18.73, 0.95, 19.75], [-14.96, 6.51, 19.81], [-18.47, 4.74, 19.81], [-19.88, 3.22, 21.34], [-16.37, 0.53, 21.34], [-15.16, 6.92, 21.39], [-18.66, 4.34, 21.39], [-17.4, 3.47, 21.97], [-20.9, 0.28, 21.97], [-15.06, 2.6, 22.18], [-18.57, 1.15, 22.18], [-15.4, 5.65, 22.34], [-18.9, 5.61, 22.34], [-16.7, 1.86, 23.97], [-20.21, 1.89, 23.97], [-17.03, 4.91, 24.13], [-20.54, 6.35, 24.13], [-14.7, 4.03, 24.35], [-18.2, 7.22, 24.35], [-16.94, 0.58, 24.93], [-20.44, 3.17, 24.93], [-19.23, 4.28, 24.98], [-15.73, 6.97, 24.98], [-17.13, 1.02, 26.48], [-20.65, 2.74, 26.48], [-16.86, 4.68, 26.53], [-20.38, 6.55, 26.53], [-19.13, 4.75, 27.47], [-15.63, 6.5, 27.46], [-15.91, 2.8, 27.69], [-19.43, 0.95, 27.66], [-18.23, 2.83, 28.54], [-14.72, 0.89, 28.54], [-17.88, 6.67, 28.47], [-14.37, 4.59, 28.55], [-15.93, 3.32, 30.15], [-19.43, 0.39, 30.12], [-18.11, 6.88, 30.12], [-14.61, 4.32, 30.19], [-20.48, 3.3, 30.77], [-16.96, 0.37, 30.72], [-18.18, 3.02, 30.83], [-14.67, 0.67, 30.85], [-18.31, 5.38, 30.64], [-14.8, 5.8, 30.8], [-7.87, 3.88, 47.08], [-9.98, 5.16, 45.55], [-7.87, 6.45, 43.19], [-9.97, 0.22, 41.67], [-9.97, 5.21, 39.37], [-7.87, 6.48, 37.85], [-7.87, 4.13, 35.49], [-9.95, 5.27, 33.83], [-12.08, 3.88, 47.08], [-14.18, 5.16, 45.55], [-12.08, 6.45, 43.19], [-14.18, 0.22, 41.67], [-14.18, 5.21, 39.37], [-12.09, 6.48, 37.85], [-12.06, 4.07, 35.44], [-14.18, 5.28, 33.84], [-9.98, 0.13, 47.08], [-12.08, 1.41, 45.55], [-9.97, 2.7, 43.19], [-12.08, 3.97, 41.67], [-12.08, 1.46, 39.37], [-9.98, 2.72, 37.84], [-10.0, 0.23, 35.47], [-12.09, 1.55, 33.97], [-16.29, 3.88, 47.08], [-18.39, 5.16, 45.55], [-16.28, 6.45, 43.19], [-18.39, 0.22, 41.67], [-18.39, 5.21, 39.37], [-16.28, 6.48, 37.86], [-16.25, 4.09, 35.52], [-18.37, 5.28, 33.93], [-14.18, 0.13, 47.08], [-16.29, 1.41, 45.55], [-14.18, 2.7, 43.19], [-16.29, 3.97, 41.67], [-16.28, 1.46, 39.37], [-14.17, 2.73, 37.85], [-14.19, 0.25, 35.45], [-16.32, 1.63, 34.01], [-20.49, 3.88, 47.08], [-1.56, 5.16, 45.55], [-20.49, 6.45, 43.19], [-1.56, 0.22, 41.67], [-1.56, 5.21, 39.37], [-20.5, 6.48, 37.85], [-20.52, 4.09, 35.47], [-1.57, 5.28, 33.81], [-18.39, 0.13, 47.08], [-20.49, 1.41, 45.55], [-18.39, 2.7, 43.19], [-20.49, 3.97, 41.67], [-20.49, 1.46, 39.37], [-18.39, 2.72, 37.84], [-18.36, 0.26, 35.51], [-20.43, 1.58, 34.03], [-3.67, 3.88, 47.08], [-5.77, 5.16, 45.55], [-3.66, 6.45, 43.19], [-5.77, 0.22, 41.67], [-5.77, 5.21, 39.37], [-3.66, 6.48, 37.85], [-3.68, 4.09, 35.46], [-5.79, 5.31, 33.84], [-1.56, 0.13, 47.08], [-3.67, 1.41, 45.55], [-1.56, 2.7, 43.19], [-3.66, 3.97, 41.67], [-3.66, 1.46, 39.37], [-1.57, 2.73, 37.84], [-1.55, 0.23, 35.45], [-3.67, 1.58, 34.02], [-5.77, 0.13, 47.08], [-7.87, 1.41, 45.55], [-5.77, 2.7, 43.19], [-7.87, 3.97, 41.67], [-7.87, 1.46, 39.37], [-5.76, 2.73, 37.84], [-5.76, 0.25, 35.5], [-7.89, 1.61, 34.11]], "relaxed_positions_A": [[-10.84, 2.06, 6.72], [-7.33, 1.68, 6.73], [-10.95, 4.42, 6.7], [-7.44, 6.83, 6.7], [-8.64, 4.18, 6.68], [-12.15, 7.06, 6.68], [-11.03, 0.57, 7.31], [-7.52, 3.17, 7.31], [-13.21, 4.18, 7.35], [-9.71, 7.07, 7.35], [-11.27, 0.82, 8.95], [-7.77, 2.93, 8.96], [-10.89, 4.63, 8.95], [-7.39, 6.61, 8.95], [-13.23, 4.69, 9.83], [-9.73, 6.56, 9.83], [-10.0, 2.74, 10.08], [-13.5, 1.01, 10.08], [-12.27, 2.82, 10.96], [-8.76, 0.93, 10.96], [-12.0, 6.49, 11.03], [-8.5, 4.76, 11.03], [-9.9, 3.22, 12.54], [-13.41, 0.53, 12.54], [-12.2, 6.92, 12.59], [-8.69, 4.34, 12.59], [-7.42, 3.47, 13.17], [-10.93, 0.28, 13.17], [-12.1, 2.6, 13.39], [-8.6, 1.15, 13.39], [-12.43, 5.65, 13.55], [-8.93, 5.61, 13.55], [-13.74, 1.86, 15.18], [-10.23, 1.89, 15.18], [-7.06, 4.91, 15.34], [-10.57, 6.35, 15.34], [-11.74, 4.03, 15.56], [-8.23, 7.22, 15.56], [-13.98, 0.58, 16.13], [-10.47, 3.17, 16.13], [-9.26, 4.28, 16.19], [-12.76, 6.97, 16.19], [-7.16, 0.99, 17.71], [-10.67, 2.76, 17.71], [-13.91, 4.7, 17.77], [-10.4, 6.55, 17.77], [-9.16, 4.69, 18.66], [-12.67, 6.57, 18.66], [-12.96, 2.82, 18.86], [-9.46, 0.94, 18.86], [-8.22, 2.8, 19.75], [-11.72, 0.95, 19.75], [-7.95, 6.51, 19.81], [-11.46, 4.74, 19.81], [-12.87, 3.22, 21.34], [-9.36, 0.53, 21.34], [-8.15, 6.92, 21.39], [-11.65, 4.34, 21.39], [-10.39, 3.47, 21.97], [-13.89, 0.28, 21.97], [-8.05, 2.6, 22.18], [-11.56, 1.15, 22.18], [-8.38, 5.65, 22.34], [-11.89, 5.61, 22.34], [-9.69, 1.86, 23.97], [-13.19, 1.89, 23.97], [-10.02, 4.91, 24.13], [-13.53, 6.35, 24.13], [-7.69, 4.03, 24.35], [-11.19, 7.22, 24.35], [-9.93, 0.58, 24.93], [-13.43, 3.17, 24.93], [-12.22, 4.28, 24.98], [-8.71, 6.97, 24.98], [-10.12, 1.0, 26.5], [-13.62, 2.74, 26.5], [-9.85, 4.67, 26.57], [-13.36, 6.57, 26.57], [-12.13, 4.73, 27.45], [-8.63, 6.51, 27.43], [-8.89, 2.81, 27.73], [-12.4, 0.93, 27.7], [-11.21, 2.84, 28.57], [-7.7, 0.89, 28.55], [-10.86, 6.63, 28.6], [-7.36, 4.62, 28.64], [-8.9, 3.3, 30.23], [-12.42, 0.42, 30.19], [-11.11, 6.9, 30.24], [-7.59, 4.32, 30.28], [-13.49, 3.3, 30.88], [-9.97, 0.4, 30.85], [-11.18, 3.03, 30.84], [-7.66, 0.65, 30.83], [-11.31, 5.43, 30.88], [-7.76, 5.76, 30.98], [-3.82, 2.06, 6.72], [-0.32, 1.68, 6.73], [-3.93, 4.42, 6.7], [-0.43, 6.83, 6.7], [-1.63, 4.18, 6.68], [-5.14, 7.06, 6.68], [-4.02, 0.57, 7.31], [-0.51, 3.17, 7.31], [-6.2, 4.18, 7.35], [-2.7, 7.07, 7.35], [-4.26, 0.82, 8.95], [-0.76, 2.93, 8.96], [-3.88, 4.63, 8.95], [-0.37, 6.61, 8.95], [-6.22, 4.69, 9.83], [-2.71, 6.56, 9.83], [-2.99, 2.74, 10.08], [-6.49, 1.01, 10.08], [-5.26, 2.82, 10.96], [-1.75, 0.93, 10.96], [-4.99, 6.49, 11.03], [-1.49, 4.76, 11.03], [-2.89, 3.22, 12.54], [-6.4, 0.53, 12.54], [-5.18, 6.92, 12.59], [-1.68, 4.34, 12.59], [-0.41, 3.47, 13.17], [-3.92, 0.28, 13.17], [-5.09, 2.6, 13.39], [-1.58, 1.15, 13.39], [-5.42, 5.65, 13.55], [-1.92, 5.61, 13.55], [-6.73, 1.86, 15.18], [-3.22, 1.89, 15.18], [-0.05, 4.91, 15.34], [-3.55, 6.35, 15.34], [-4.72, 4.03, 15.56], [-1.22, 7.22, 15.56], [-6.96, 0.58, 16.13], [-3.46, 3.17, 16.13], [-2.25, 4.28, 16.19], [-5.75, 6.97, 16.19], [-0.15, 0.99, 17.71], [-3.66, 2.76, 17.71], [-6.9, 4.7, 17.77], [-3.39, 6.55, 17.77], [-2.15, 4.69, 18.66], [-5.66, 6.57, 18.66], [-5.95, 2.82, 18.86], [-2.44, 0.94, 18.86], [-1.2, 2.8, 19.75], [-4.71, 0.95, 19.75], [-0.94, 6.51, 19.81], [-4.44, 4.74, 19.81], [-5.85, 3.22, 21.34], [-2.35, 0.53, 21.34], [-1.13, 6.92, 21.39], [-4.64, 4.34, 21.39], [-3.38, 3.47, 21.97], [-6.88, 0.28, 21.97], [-1.04, 2.6, 22.18], [-4.55, 1.15, 22.18], [-1.37, 5.65, 22.34], [-4.88, 5.61, 22.34], [-2.68, 1.86, 23.97], [-6.18, 1.89, 23.97], [-3.01, 4.91, 24.13], [-6.52, 6.35, 24.13], [-0.67, 4.03, 24.35], [-4.18, 7.22, 24.35], [-2.91, 0.58, 24.93], [-6.42, 3.17, 24.93], [-5.21, 4.28, 24.98], [-1.7, 6.97, 24.98], [-3.11, 1.0, 26.5], [-6.62, 2.75, 26.5], [-2.85, 4.67, 26.57], [-6.35, 6.56, 26.57], [-5.13, 4.73, 27.44], [-1.62, 6.51, 27.44], [-1.88, 2.81, 27.7], [-5.39, 0.92, 27.71], [-4.2, 2.84, 28.55], [-0.69, 0.9, 28.53], [-3.87, 6.6, 28.59], [-0.35, 4.62, 28.6], [-1.88, 3.32, 30.21], [-5.39, 0.41, 30.21], [-4.07, 6.89, 30.23], [-0.56, 4.33, 30.24], [-6.45, 3.3, 30.87], [-2.92, 0.4, 30.79], [-4.15, 3.04, 30.83], [-0.64, 0.71, 30.81], [-4.24, 5.44, 30.92], [-0.71, 5.79, 30.92], [-17.85, 2.06, 6.72], [-14.34, 1.68, 6.73], [-17.96, 4.42, 6.7], [-14.45, 6.83, 6.7], [-15.65, 4.18, 6.68], [-19.16, 7.06, 6.68], [-18.04, 0.57, 7.31], [-14.53, 3.17, 7.31], [-20.22, 4.18, 7.35], [-16.72, 7.07, 7.35], [-18.28, 0.82, 8.95], [-14.78, 2.93, 8.96], [-17.9, 4.63, 8.95], [-14.4, 6.61, 8.95], [-20.24, 4.69, 9.83], [-16.74, 6.56, 9.83], [-17.01, 2.74, 10.08], [-20.52, 1.01, 10.08], [-19.28, 2.82, 10.96], [-15.77, 0.93, 10.96], [-19.01, 6.49, 11.03], [-15.51, 4.76, 11.03], [-16.92, 3.22, 12.54], [-20.42, 0.53, 12.54], [-19.21, 6.92, 12.59], [-15.7, 4.34, 12.59], [-14.44, 3.47, 13.17], [-17.94, 0.28, 13.17], [-19.11, 2.6, 13.39], [-15.61, 1.15, 13.39], [-19.45, 5.65, 13.55], [-15.94, 5.61, 13.55], [-20.75, 1.86, 15.18], [-17.24, 1.89, 15.18], [-14.07, 4.91, 15.34], [-17.58, 6.35, 15.34], [-18.75, 4.03, 15.56], [-15.24, 7.22, 15.56], [-20.99, 0.58, 16.13], [-17.48, 3.17, 16.13], [-16.27, 4.28, 16.19], [-19.77, 6.97, 16.19], [-14.17, 0.99, 17.71], [-17.68, 2.76, 17.71], [-20.92, 4.7, 17.77], [-17.41, 6.55, 17.77], [-16.17, 4.69, 18.66], [-19.68, 6.57, 18.66], [-19.97, 2.82, 18.86], [-16.47, 0.94, 18.86], [-15.23, 2.8, 19.75], [-18.73, 0.95, 19.75], [-14.96, 6.51, 19.81], [-18.47, 4.74, 19.81], [-19.88, 3.22, 21.34], [-16.37, 0.53, 21.34], [-15.16, 6.92, 21.39], [-18.66, 4.34, 21.39], [-17.4, 3.47, 21.97], [-20.9, 0.28, 21.97], [-15.06, 2.6, 22.18], [-18.57, 1.15, 22.18], [-15.4, 5.65, 22.34], [-18.9, 5.61, 22.34], [-16.7, 1.86, 23.97], [-20.21, 1.89, 23.97], [-17.03, 4.91, 24.13], [-20.54, 6.35, 24.13], [-14.7, 4.03, 24.35], [-18.2, 7.22, 24.35], [-16.94, 0.58, 24.93], [-20.44, 3.17, 24.93], [-19.23, 4.28, 24.98], [-15.73, 6.97, 24.98], [-17.12, 1.01, 26.5], [-20.64, 2.75, 26.5], [-16.86, 4.67, 26.57], [-20.38, 6.56, 26.56], [-19.14, 4.74, 27.46], [-15.63, 6.51, 27.44], [-15.9, 2.81, 27.7], [-19.42, 0.93, 27.66], [-18.22, 2.82, 28.54], [-14.71, 0.9, 28.56], [-17.88, 6.65, 28.52], [-14.36, 4.6, 28.61], [-15.91, 3.29, 30.2], [-19.41, 0.41, 30.16], [-18.11, 6.88, 30.17], [-14.61, 4.32, 30.24], [-20.48, 3.29, 30.82], [-16.97, 0.37, 30.78], [-18.18, 2.97, 30.81], [-14.68, 0.72, 30.84], [-18.3, 5.39, 30.74], [-14.8, 5.78, 30.9], [-7.87, 3.93, 47.04], [-9.98, 5.21, 45.51], [-7.87, 6.5, 43.14], [-9.98, 0.27, 41.62], [-9.98, 5.26, 39.33], [-7.87, 6.52, 37.81], [-7.86, 4.18, 35.48], [-9.94, 5.34, 33.81], [-12.08, 3.93, 47.04], [-14.18, 5.21, 45.51], [-12.08, 6.5, 43.14], [-14.18, 0.27, 41.62], [-14.18, 5.26, 39.33], [-12.08, 6.52, 37.8], [-12.05, 4.12, 35.43], [-14.17, 5.3, 33.79], [-9.98, 0.18, 47.04], [-12.08, 1.46, 45.51], [-9.97, 2.75, 43.14], [-12.08, 4.02, 41.62], [-12.08, 1.51, 39.33], [-9.98, 2.77, 37.78], [-9.99, 0.26, 35.49], [-12.08, 1.56, 34.0], [-16.29, 3.93, 47.04], [-18.39, 5.21, 45.51], [-16.29, 6.5, 43.14], [-18.39, 0.27, 41.62], [-18.39, 5.26, 39.33], [-16.28, 6.52, 37.81], [-16.26, 4.15, 35.47], [-18.38, 5.35, 33.87], [-14.18, 0.18, 47.04], [-16.29, 1.46, 45.51], [-14.18, 2.75, 43.14], [-16.29, 4.02, 41.62], [-16.29, 1.51, 39.33], [-14.18, 2.77, 37.78], [-14.19, 0.26, 35.45], [-16.3, 1.63, 34.02], [-20.49, 3.93, 47.04], [-1.56, 5.21, 45.51], [-20.49, 6.5, 43.14], [-1.56, 0.27, 41.62], [-1.56, 5.26, 39.33], [-20.49, 6.52, 37.8], [-20.52, 4.15, 35.44], [-1.59, 5.3, 33.77], [-18.39, 0.18, 47.04], [-20.49, 1.46, 45.51], [-18.39, 2.75, 43.14], [-20.49, 4.02, 41.62], [-20.49, 1.51, 39.33], [-18.39, 2.77, 37.78], [-18.37, 0.29, 35.51], [-20.45, 1.6, 34.03], [-3.67, 3.93, 47.04], [-5.77, 5.21, 45.51], [-3.66, 6.5, 43.14], [-5.77, 0.27, 41.62], [-5.77, 5.26, 39.33], [-3.66, 6.52, 37.8], [-3.69, 4.14, 35.46], [-5.79, 5.34, 33.8], [-1.56, 0.18, 47.04], [-3.67, 1.46, 45.51], [-1.56, 2.75, 43.14], [-3.67, 4.02, 41.62], [-3.66, 1.51, 39.33], [-1.57, 2.77, 37.78], [-1.56, 0.25, 35.44], [-3.68, 1.59, 34.04], [-5.77, 0.18, 47.04], [-7.87, 1.46, 45.51], [-5.77, 2.75, 43.14], [-7.87, 4.02, 41.62], [-7.87, 1.51, 39.33], [-5.76, 2.77, 37.79], [-5.77, 0.26, 35.5], [-7.89, 1.64, 34.12]], "largest_force_eV_per_A": 0.023}, "notes_on_the_results": {"warnings": ["Sb has few states at its Fermi level, which its faces, strain or doping can therefore move, and it's calculated without spin–orbit coupling. On this k-mesh its slab shows a gap of 0.12 eV, within which that level is unsure, and the standard errors allow half of it."]}, "run_times": ["structure search with the learned potential PET-MAD and D3 (368 atoms): 1,145 s on 16 vCPUs (AMD EPYC).", "r²SCAN+rVV10 potentials and edges of a bulk crystal in our DFT code (32 atoms): 19 s on 16 vCPUs (Intel Xeon).", "HSE06 band edges of a bulk crystal in our DFT code (32 atoms): 12 s on 60 vCPUs (AMD EPYC).", "r²SCAN+rVV10 relaxation of a slab in our DFT code (368 atoms): 3,466 s on 60 vCPUs (Intel Xeon).", "r²SCAN+rVV10 single point of a slab in our DFT code, 2 runs (288 to 368 atoms): 338 to 848 s each on 60 vCPUs (Intel Xeon).", "r²SCAN+rVV10 relaxation of a slab in our DFT code, 2 runs (80 to 288 atoms): 215 to 942 s each on 16 vCPUs (Intel Xeon).", "r²SCAN+rVV10 single point of a slab in our DFT code (80 atoms): 99 s on 16 vCPUs (Intel Xeon).", "r²SCAN+rVV10 relaxation of a slab in our DFT code, with no result as it stopped with an error, 2 runs: 1,428 to 1,758 s each on 16 vCPUs (Intel Xeon)."]}